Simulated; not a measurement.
{"series": "Light impurities in VSi₂, at V vacancies", "what_changes": "the guest", "about": "These values are gathered from the members' own records, and the series may have further members that aren't given here. A pair of members is compared in the methods that have both. The methods disagree on it if two put it in opposite orders, each by more than any stated margin, and it's otherwise too close to tell if one is within that margin. Signs are counted likewise. A percentage is null where the mean size is within the margin. Agreement between methods doesn't show that they're right.", "quantities": [{"quantity": "the static solution energy from the guest's element, with the removed atom going to its own pure element, in eV", "methods_and_checks": ["Calculated in VASP, in an ideal crystal, at r²SCAN's structures, which began from learned potentials' searches. The other methods are single points. We found no sound measurement for this sort of guest and host, so these values are unchecked."], "members": [{"member": "H", "note": "The guest's element is taken as H₂ gas.", "r²SCAN": 3.77, "r²SCAN+rVV10": 3.8, "PBEsol": 3.49, "RPBE": 3.58}, {"member": "He", "note": "The guest's element is taken as He gas.", "r²SCAN": 4.77, "r²SCAN+rVV10": 4.8, "PBEsol": 4.5, "RPBE": 4.54}, {"member": "B", "note": "The guest's element is taken as α-rhombohedral B.", "r²SCAN": 4.16, "r²SCAN+rVV10": 4.25, "PBEsol": 4.21, "RPBE": 3.91}, {"member": "C", "note": "The guest's element is taken as diamond, which is not its standard state.", "r²SCAN": 5.12, "r²SCAN+rVV10": 5.21, "PBEsol": 5.2, "RPBE": 4.91}, {"member": "N", "note": "The guest's element is taken as N₂ gas.", "r²SCAN": 4.32, "r²SCAN+rVV10": 4.25, "PBEsol": 4.03, "RPBE": 4.39}, {"member": "O", "note": "The guest's element is taken as O₂ gas.", "r²SCAN": 1.65, "r²SCAN+rVV10": 1.6, "PBEsol": 1.52, "RPBE": 1.83}, {"member": "F", "note": "The guest's element is taken as F₂ gas.", "r²SCAN": 2.01, "r²SCAN+rVV10": 1.98, "PBEsol": 1.96, "RPBE": 2.16}, {"member": "P", "note": "The guest's element is taken as P₂ gas, which is not its standard state. That vacancy isn't a plain one: with the guest a host atom takes another element's site.", "r²SCAN": 3.45, "r²SCAN+rVV10": 3.25, "PBEsol": 2.66, "RPBE": 3.32}, {"member": "S", "note": "The guest's element is taken as S₂ gas, which is not its standard state.", "r²SCAN": 4.48, "r²SCAN+rVV10": 4.3, "PBEsol": 3.67, "RPBE": 4.21}, {"member": "Cl", "note": "The guest's element is taken as Cl₂ gas.", "r²SCAN": 6.2, "r²SCAN+rVV10": 6.05, "PBEsol": 5.54, "RPBE": 6.03}, {"member": "Ar", "note": "The guest's element is taken as Ar gas. In the lowest interstitial at least one of the host's atoms has left its own site, which may take a high barrier. The values assume that such an atom stays near, though it may go off altogether and leave the guest with a vacancy. Its own record lists a doubt.", "r²SCAN": 11.11, "r²SCAN+rVV10": 10.99, "PBEsol": 10.29, "RPBE": 10.71}, {"member": "Br", "note": "The guest's element is taken as Br₂ gas, which is not its standard state. In the lowest interstitial at least one of the host's atoms has left its own site, which may take a high barrier. The values assume that such an atom stays near, though it may go off altogether and leave the guest with a vacancy. By the quicker settings, the guest in the undisturbed crystal lies about 1.9 eV higher, and would have a higher solution energy, a stronger binding to vacancies and perhaps a lower barrier, by up to that much. That vacancy isn't a plain one: with the guest a host atom takes another element's site. Its own record lists a doubt.", "r²SCAN": 7.37, "r²SCAN+rVV10": 7.19, "PBEsol": 6.52, "RPBE": 7.11}], "agreement": {"margin": 0.03, "all methods": {"on_each_member's_sign": {"agree": 12, "disagree": 0}, "on_each_pair's_order": {"agree": 63, "disagree": 3}}, "r²SCAN+rVV10 against r²SCAN": {"on_each_member's_sign": {"agree": 12, "disagree": 0}, "on_each_pair's_order": {"agree": 65, "disagree": 0, "too_close_to_tell": 1}, "mean_difference": -0.0617, "mean_absolute_difference_as_percent_of_the_mean_size": 2.1, "mean_absolute_difference_in_changes_between_members_as_percent_of_their_mean_size": 4.6}, "PBEsol against r²SCAN": {"on_each_member's_sign": {"agree": 12, "disagree": 0}, "on_each_pair's_order": {"agree": 63, "disagree": 3}, "mean_difference": -0.402, "mean_absolute_difference_as_percent_of_the_mean_size": 8.7, "mean_absolute_difference_in_changes_between_members_as_percent_of_their_mean_size": 15.5}, "RPBE against r²SCAN": {"on_each_member's_sign": {"agree": 12, "disagree": 0}, "on_each_pair's_order": {"agree": 65, "disagree": 1}, "mean_difference": -0.142, "mean_absolute_difference_as_percent_of_the_mean_size": 4.3, "mean_absolute_difference_in_changes_between_members_as_percent_of_their_mean_size": 7.4}}}, {"quantity": "the static binding energy of an interstitial guest to the vacancy, positive where they attract, in eV", "methods_and_checks": ["Calculated in VASP, in an ideal crystal, at r²SCAN's structures, which began from learned potentials' searches. The other methods are single points. We found no sound measurement for this sort of guest and host, so these values are unchecked."], "members": [{"member": "H", "r²SCAN": 0.46, "r²SCAN+rVV10": 0.46, "PBEsol": 0.44, "RPBE": 0.44}, {"member": "He", "r²SCAN": 3.76, "r²SCAN+rVV10": 3.79, "PBEsol": 3.63, "RPBE": 3.64}, {"member": "B", "r²SCAN": 0.46, "r²SCAN+rVV10": 0.44, "PBEsol": 0.35, "RPBE": 0.41}, {"member": "C", "r²SCAN": 0.91, "r²SCAN+rVV10": 0.9, "PBEsol": 0.76, "RPBE": 0.82}, {"member": "N", "r²SCAN": 0.72, "r²SCAN+rVV10": 0.77, "PBEsol": 0.79, "RPBE": 0.72}, {"member": "O", "r²SCAN": 1.83, "r²SCAN+rVV10": 1.86, "PBEsol": 1.81, "RPBE": 1.75}, {"member": "F", "r²SCAN": 2.68, "r²SCAN+rVV10": 2.71, "PBEsol": 2.74, "RPBE": 2.6}, {"member": "P", "note": "That vacancy isn't a plain one: with the guest a host atom takes another element's site.", "r²SCAN": 2.91, "r²SCAN+rVV10": 3.03, "PBEsol": 3.29, "RPBE": 2.9}, {"member": "S", "r²SCAN": 3.58, "r²SCAN+rVV10": 3.66, "PBEsol": 3.82, "RPBE": 3.63}, {"member": "Cl", "r²SCAN": 4.44, "r²SCAN+rVV10": 4.51, "PBEsol": 4.34, "RPBE": 4.08}, {"member": "Ar", "note": "In the lowest interstitial at least one of the host's atoms has left its own site, which may take a high barrier. The values assume that such an atom stays near, though it may go off altogether and leave the guest with a vacancy. Its own record lists a doubt.", "r²SCAN": 4.98, "r²SCAN+rVV10": 5.06, "PBEsol": 5.0, "RPBE": 4.76}, {"member": "Br", "note": "In the lowest interstitial at least one of the host's atoms has left its own site, which may take a high barrier. The values assume that such an atom stays near, though it may go off altogether and leave the guest with a vacancy. By the quicker settings, the guest in the undisturbed crystal lies about 1.9 eV higher, and would have a higher solution energy, a stronger binding to vacancies and perhaps a lower barrier, by up to that much. That vacancy isn't a plain one: with the guest a host atom takes another element's site. Its own record lists a doubt.", "r²SCAN": 3.94, "r²SCAN+rVV10": 4.05, "PBEsol": 4.22, "RPBE": 3.8}], "agreement": {"margin": 0.03, "all methods": {"on_each_member's_sign": {"agree": 12, "disagree": 0}, "on_each_pair's_order": {"agree": 63, "disagree": 1, "too_close_to_tell": 2}}, "r²SCAN+rVV10 against r²SCAN": {"on_each_member's_sign": {"agree": 12, "disagree": 0}, "on_each_pair's_order": {"agree": 65, "disagree": 0, "too_close_to_tell": 1}, "mean_difference": 0.0475, "mean_absolute_difference_as_percent_of_the_mean_size": 2.1, "mean_absolute_difference_in_changes_between_members_as_percent_of_their_mean_size": 2.8}, "PBEsol against r²SCAN": {"on_each_member's_sign": {"agree": 12, "disagree": 0}, "on_each_pair's_order": {"agree": 63, "disagree": 1, "too_close_to_tell": 2}, "mean_difference": 0.0433, "mean_absolute_difference_as_percent_of_the_mean_size": 5.2, "mean_absolute_difference_in_changes_between_members_as_percent_of_their_mean_size": 10.2}, "RPBE against r²SCAN": {"on_each_member's_sign": {"agree": 12, "disagree": 0}, "on_each_pair's_order": {"agree": 64, "disagree": 0, "too_close_to_tell": 2}, "mean_difference": -0.0933, "mean_absolute_difference_as_percent_of_the_mean_size": 4.0, "mean_absolute_difference_in_changes_between_members_as_percent_of_their_mean_size": 6.3}}}]}